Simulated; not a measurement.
{"property": "nucleation of a metal on a surface: a small cluster", "metal": "Co", "atoms": 3, "substrate": "Si(110), with one H on each top Si atom", "series": ["Co clusters on Si(110), with one H on each top Si atom, by the number of atoms", "Clusters of 3 atoms on Si(110), with one H on each top Si atom, by the metal", "Clusters of 3 Co atoms, by the substrate"], "slab": "The slab was cut from the bulk crystal, with 5 atomic layers and an H-capped back. The lowest layer and its H are held. Its cell has 84 atoms.", "method": "Plane-wave PAW DFT, with a dipole correction, a 2×2 k-mesh shifted off Γ and 0.03 eV of Gaussian smearing, from which the energies are extrapolated to none. r²SCAN+rVV10 (cutoff 510 eV) chose the structures. PBEsol (510 eV) and rev-vdW-DF2 (510 eV) relaxed those again wherever they give a value, with no wider search. All are on r²SCAN+rVV10's lattice. In the DFT code each final energy had a search for lower electronic states with collinear spins, which doesn't try every magnetic order. There is no spin–orbit, zero-point or thermal term, and no vibrations were calculated. The free atom is in each method's lowest state, which needn't be the real atom's.", "search": "The learned potentials PET-MAD-S v1.6.0 and PET-OMat-S v1.0.0 (with D3) and a third one relaxed 594 random, grown and altered starts, some of them as deep as the lone adatom, and any that split or came within 4.3 Å of its periodic image was dropped. r²SCAN+rVV10 at 450 eV on a 1×1 k-mesh shifted off Γ began to relax 15 of their low structures, and went on with 7, of which 2 had the full settings. A potential also chose some of the relaxations' steps, but every structure here ends on DFT's own forces (at most 0.06 eV/Å, or 0.08 in the other relaxed methods). The lone adatom was relaxed from a structure that another search had found.", "definitions": "On the learned potentials most of this metal's clusters break bonds of this surface, so flat and heaped ones aren't compared. The energies are of the lowest structure that was met by relaxing clusters onto the surface, and include any reaction, so the binding against free atoms is only a lower bound. A positive binding is a gain.", "known_errors": "This method missed our own marks against measurements. In r²SCAN+rVV10, dimers' binding on metals had a median error of 47% (0.09 eV; always guessing the measured median gives 34%), too strong in 6 of 14, with the right sign in 10 of 11 changes over 0.1 eV. Lone atoms' binding, nearly all on metals, had a median error of 26% (0.53 eV; always guessing the measured median gives 15%), too strong in 21 of 26, with the right sign in 48 of 62 changes over 0.1 eV. Whether the flat cluster of six is the lower gave the observed wetting in 50 of 59 pairs, and wrongly said 'wets' in 9 and 'does not wet' in 0, while guessing that metals alone are wetted gets 50. No nitride, silica or passivated face was among these. A search of twice the effort from another seed, on 5 random pairs of this sort, ended over 0.1 eV lower for 3 of 10 structures and as much higher for 1 (by at most 0.6 eV, or 4% of that one's binding against free atoms).", "doubts": ["Some of these results are doubtful; see the notes after them."], "energies_eV": {"binding per atom, against lone adatoms": {"r²SCAN+rVV10": 0.33, "PBEsol": 0.45, "rev-vdW-DF2": 0.42}, "energy per atom over the bulk metal": {"r²SCAN+rVV10": 1.26, "PBEsol": 0.79, "rev-vdW-DF2": 1.16}, "binding per atom, against free atoms": {"r²SCAN+rVV10": 3.63, "PBEsol": 5.03, "rev-vdW-DF2": 4.01}}, "agreement_on_the_sign": {"binding per atom, against lone adatoms": "all 3 methods agree"}, "structures_in_r²SCAN+rVV10": {"surface_cell_ang": [[11.53, 0.0], [0.0, 10.87]], "lowest": {"shape": "planar", "raised_atoms": 0, "distances_between_neighbours_ang": [2.7, 2.72], "each_atom's_nearest_in_the_slab_ang": ["Si 2.25, Si 2.33, Si 2.45, Si 2.49, Si 2.53, Si 2.57", "Si 2.34, Si 2.35, Si 2.42, Si 2.44, Si 2.51, Si 2.61", "Si 2.25, Si 2.33, Si 2.44, Si 2.50, Si 2.53, Si 2.58"], "heights_over_the_clean_slab's_highest_atom_but_H_ang": [-3.83, -3.92, -3.84], "largest_move_of_a_slab_atom_but_H_ang": 0.3, "bader_charge_e": -0.19, "atoms'_Hirshfeld_moments_muB": [0.9, 0.9, 0.9], "moment_of_the_cell_muB": 3.0, "highest_filled_and_lowest_empty_level_on_the_mesh_from_the_vacuum_eV": [-4.32, -3.78], "binding_within_the_cluster_lifted_off_and_frozen_eV": 2.86, "binding_of_that_frozen_cluster_to_the_slab_eV": 8.03, "distance_to_its_periodic_image_ang": 7.8, "atoms_from_its_middle_ang": ["Co 1.86 -0.66 0.03", "Co -0.01 1.32 -0.06", "Co -1.85 -0.66 0.03"], "nearest_slab_atoms_ang": ["Si 0.01 -1.94 -0.04", "Si -3.93 -1.70 0.01", "Si 3.94 -1.70 0.01", "Si -1.99 2.56 -0.01", "Si 1.99 2.55 -0.01", "Si 0.00 -0.36 -1.80", "Si -2.01 -3.10 0.04", "Si 0.00 -0.35 1.72", "Si 2.02 -3.10 0.04", "Si 1.91 1.09 1.80", "Si -1.90 1.10 1.80", "Si 0.00 3.83 0.02", "Si 1.91 1.10 -1.84", "Si -1.90 1.11 -1.84", "Si 3.84 -0.30 1.87", "Si -3.83 -0.29 1.87", "Si 3.84 -0.30 -1.87", "Si -3.83 -0.30 -1.87"]}}, "lone_adatom": {"binding_against_the_free_atom_eV": {"r²SCAN+rVV10": 3.3, "PBEsol": 4.59, "rev-vdW-DF2": 3.59}, "in_r²SCAN+rVV10": {"each_atom's_nearest_in_the_slab_ang": ["Si 2.38, Si 2.39, Si 2.39, Si 2.41, Si 2.66, Si 2.67"], "heights_over_the_clean_slab's_highest_atom_but_H_ang": [-3.79], "largest_move_of_a_slab_atom_but_H_ang": 0.05, "bader_charge_e": 0.07, "atoms'_Hirshfeld_moments_muB": [1.0], "moment_of_the_cell_muB": 1.0, "highest_filled_and_lowest_empty_level_on_the_mesh_from_the_vacuum_eV": [-4.21, -3.62]}}, "free_atom's_unpaired_electrons": {"r²SCAN+rVV10": 3.0, "PBEsol": 3.0, "rev-vdW-DF2": 3.0, "HSE06+D3(BJ)": 3.0}, "bulk_metal_cohesive_energy_eV": {"r²SCAN+rVV10": 4.89, "PBEsol": 5.82, "rev-vdW-DF2": 5.17}, "fcc_Co_over_the_hcp_that_is_the_reference_eV": {"r²SCAN+rVV10": -0.04, "PBEsol": 0.02, "rev-vdW-DF2": 0.02}, "clean_slab_in_r²SCAN+rVV10": {"band_edges_from_the_vacuum_on_a_2x2_mesh_through_Gamma_eV": [-4.82, -3.58]}, "other_runs": "Those of the lone adatom, the clean slab and the other references are in this pair's record of two atoms, and each smaller cluster's in its own.", "notes_on_the_results": {"doubts": ["The lone adatom lies 3.8 Å below the slab's highest atom but H, and so in the surface or a hollow of it.", "An atom of the lowest cluster of 2 lies 3.9 Å below the slab's highest atom but H, and so in the surface or a hollow of it.", "An atom of the lowest cluster lies 3.9 Å below the slab's highest atom but H, and so in the surface or a hollow of it.", "The cluster that the energies use lies wholly beneath the slab's top layer, so they say nothing of how the metal binds to this surface or wets it.", "On the learned potentials, bonds of the slab parted under 97% of the clusters of four that were let down on it. Such structures are many, so a lower one may well have been missed, for the lone adatom too."]}, "run_times": ["relaxations with a learned potential, and not DFT, 2 runs (87 atoms): 8 to 24 s each on one shared H100.", "search for a cluster's structures on the learned potential PET-MAD-S v1.6.0 (87 atoms): 1,316 s on 8 vCPUs (Intel Xeon).", "search for a cluster's structures on the learned potential PET-OMat-S v1.0.0 (87 atoms): 810 s on 8 vCPUs (AMD EPYC).", "r²SCAN+rVV10 points of a first look at a cluster, in the DFT code, 3 runs (87 atoms): 100 to 265 s each on 8 vCPUs (Intel Xeon).", "r²SCAN+rVV10 points of a first look at a cluster (first steps chosen on PET-MAD-S v1.6.0, corrected to them), in the DFT code, 4 runs (87 atoms): 95 to 172 s each on 8 vCPUs (AMD EPYC, AMD EPYC 9755, Intel Xeon).", "r²SCAN+rVV10 points of a first look at a cluster (first steps chosen on PET-OMat-S v1.0.0, corrected to them), in the DFT code (87 atoms): 103 s on 8 vCPUs (AMD EPYC 9755).", "r²SCAN+rVV10 points that relax a cluster, in the DFT code (87 atoms): 313 s on 8 vCPUs (Intel Xeon).", "r²SCAN+rVV10 points that relax a cluster (first steps chosen on PET-OMat-S v1.0.0, corrected to them), in the DFT code (87 atoms): 285 s on 8 vCPUs (AMD EPYC).", "r²SCAN+rVV10 points that relax a cluster (first steps chosen on PET-MAD-S v1.6.0, corrected to them), in the DFT code, 2 runs (87 atoms): 393 to 551 s each on 8 vCPUs (Intel Xeon).", "r²SCAN+rVV10 points that relax a cluster, with the search for lower states (first steps chosen on PET-MAD-S v1.6.0, corrected to them), in the DFT code (87 atoms): 329 s on 16 vCPUs (AMD EPYC).", "search for a cluster's structures at the lone adatom's depth, on the learned potential PET-MAD-S v1.6.0, 2 runs (87 atoms): 110 to 190 s each on 16 vCPUs (AMD EPYC, Intel Xeon).", "search for a cluster's structures at the lone adatom's depth, on the learned potential PET-OMat-S v1.0.0, 2 runs (87 atoms): 65 to 76 s each on 16 vCPUs (Intel Xeon).", "r²SCAN+rVV10 points of a first look at a cluster (first steps chosen on PET-MAD-S v1.6.0, corrected to them), in the DFT code, 4 runs (87 atoms): 19 to 44 s each on one H100.", "r²SCAN+rVV10 points of a first look at a cluster (first steps chosen on PET-OMat-S v1.0.0, corrected to them), in the DFT code, 2 runs (87 atoms): 24 to 27 s each on one H100.", "r²SCAN+rVV10 points that relax a cluster (first steps chosen on PET-OMat-S v1.0.0, corrected to them), in the DFT code (87 atoms): 22 s on one H100.", "r²SCAN+rVV10 points that relax a cluster (first steps chosen on PET-MAD-S v1.6.0, corrected to them), in the DFT code (87 atoms): 21 s on one H100.", "r²SCAN+rVV10 points that relax a cluster, with the search for lower states (first steps chosen on PET-OMat-S v1.0.0, corrected to them), in the DFT code (87 atoms): 40 s on one H100.", "PBEsol points that relax a cluster, with the search for lower states (first steps chosen on PET-OMat-S v1.0.0, corrected to them), in the DFT code (87 atoms): 28 s on one H100.", "rev-vdW-DF2 points that relax a cluster, with the search for lower states (first steps chosen on PET-OMat-S v1.0.0, corrected to them), in the DFT code (87 atoms): 52 s on one H100.", "r²SCAN+rVV10 single points of a cluster lifted off its slab, with the search for lower states, in the DFT code (3 atoms): 28 s on one H100."]}